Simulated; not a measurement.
{"series": "Thermal ALD from Ru(C6H6)(chd) and Al(N(CH3)2)3 and then H2", "what_changes": "the film or its face", "about": "These values are gathered from the members' own records, and the series may have further members that aren't given here. A pair of members is compared in the methods that have both. The methods disagree on it if two put it in opposite orders, each by more than any stated margin, and it's otherwise too close to tell if one is within that margin. Signs are counted likewise. A percentage is null where the mean size is within the margin. Agreement between methods doesn't show that they're right.", "quantities": [{"quantity": "the lowest temperature at which one dose of the precursor by itself leaves a C atom a nm² in broken ligands, in K", "methods_and_checks": ["Our own mean-field simulations of thermal ALD on one face of the film, every 25 °C from 50 to 650 °C, with rate constants from plane-wave DFT: rev-vdW-DF2's structures and vibrations, and each functional's single points. Doses are 10 Pa of the precursor for 2 s and 100 Pa of each co-reactant for 10 s. optB88-vdW is close kin to rev-vdW-DF2, and RPBE has no dispersion, which can give a molecule a false barrier to landing. The model has only the film's own surface and buries free carbon only where a quantity says so, so it can miss the decomposition that ends a real window. It assumes that by-products never return, so that an uphill cycle can run, that a dose of Si or B limits itself, and that just one layer of a compound film can react in a cycle, and mixes freely. It also assumes that H and a co-reactant's own species don't crowd the precursor's, though in DFT's layers they do. Many windows rest on that, so a note gives rev-vdW-DF2's value with shared crowding where it differs. Each cycle has its own list of steps, whose choice can change a carbon-bearing precursor's growth hundreds of times, and decide whether there is any. A full layer can jam, since a step's products need their whole size in it, which can give a false lack of growth. Growth can be very sensitive to those sizes: making one residue 7% smaller cut one cycle's a hundredfold, and giving fragments that differ only in H their own sizes, in place of one, moved some onsets by over 200 K, in several functionals alike. Growth counts as the film's where it's near its composition, the precursor doesn't go on depositing with its residues, and no one foreign solid stays favoured, with over one atom a nm² of its foreign elements on the face, through all the doses (in unlimited growth, the precursor's) of the last cycle, or of most of the last ones where they swing. One usually is after some dose, so a real film may be impure. Growth doesn't count as self-limited where a longer dose of the precursor, or of a co-reactant with Al or Zn, was found to raise the deposit steeply, to several layers. All four functionals put every checked deposition from a halide, a carbonyl or RuO4 too far uphill, by about half of its enthalpy's mean size, so a lack of growth, or etching, may be false even where they agree. This model missed our pass mark against published processes (70% of each outcome right, and temperatures within 50 K, better than guessing their median and 75% in order). So did an earlier version, whose cases guided its changes. It ran at its own doses, on flat faces, and is fitted to no case, but wasn't built blind to any. Growth counted, self-limited or not, at any temperature that the paper tried, unless one foreign solid stayed favoured. The figures are rev-vdW-DF2's. Its new cases are too few for a pass. Of 6 processes that grew the metal, it grew it in 3, but all of those are just old cases with one more dose. In 6 that grew an oxide or a nitride, it grew no metal, but nothing else either. For 7 precursors, its temperatures of decomposition were a mean 219 K from the published ones (42% of the absolute temperature; +162 K with its sign), or 120 K (23%; +40 K) if their carbon can become graphite, against 85 K for guessing their median. Many of the published ones are only upper bounds, and one is disputed. On the old cases, which are no test of the changes, it grew the metal in 19 of the 24 that did (RPBE in 4, and rev-vdW-DF2 in 2 if every adsorbate crowds every other), and wrongly in 3 of the 11 that didn't. It was off by 78 K (16%; +58 K) in 18 lowest reported temperatures of growth, against 47 K for guessing, and by 267 K (50%; +255 K) in 8 of decomposition, or 126 K (24%; +37 K) with graphite, against 86 K. Temperatures outside 50 to 650 °C count as those ends, and without graphite 9 of the 15 precursors didn't decompose below 650 °C. Most of the processes that grew the metal burn the ligands of Ru, Rh or Ir, and none confirms the model's growth from a chloride, or of a silicide or an aluminide. The model also missed our pass mark on published processes for Co, Cu, Ni, Pt, W and four nitrides, with no silicide or aluminide among them. They were listed beforehand, but the model was then changed after runs on closely related cycles, and a few weren't calculated. In rev-vdW-DF2 it grew the metal in 13 of 15 that did (7 if every adsorbate crowds every other, and 4 in RPBE), though two of those were only a Cu precursor's own decomposition. The count stayed at 13 until more of nitrogen's steps were added, which made it 14, but that came after these results had been seen, so the gain is no test. It grew the metal in just 2 of 12 more that had been set aside as poorer tests. It grew a conducting nitride in 2 of 10 that did, and only from 450 °C. Of 28 that gave an oxide, another nitride or nothing, it wrongly grew the conductor in 11 (4 with that crowding), and nothing in 14. With O₂ or O₃ as the only co-reactant, all 12 processes of Co, Cu, Ni and W really gave oxides, but it gave the metal in 7. It was off by a mean 122 K (23% of the absolute temperature; +89 K with its sign) in 11 lowest reported temperatures of growth, most of all on the nitrides, against 79 K for guessing their median. In 11 temperatures of decomposition, many only bounds and none on Cu or Ni, it was off by 264 K (51%; +264 K), or 135 K (26%; +84 K) with graphite, against 66 K. Those figures count as 650 °C the 2 that didn't grow below that, and the 7 that didn't decompose (1 with graphite)."], "members": [{"member": "RuAl(100)", "note": "None up to 923 K in RPBE. Perhaps lower in rev-vdW-DF2 and optB88-vdW. Any metal from the precursor by itself grows at this compound face's rates, though it would soon cover the face, so such growth may be false. The precursor's carbon has no sink in the model's main runs, so any that stays shuts the face, and limits the growth by assumption. A lack of deposition by the precursor alone, or a window's upper end, is therefore no sign that it's stable. In the other limit, if its carbon can also become graphite with no barrier, which may be too easy, the precursor alone first goes on depositing at 475 °C in rev-vdW-DF2. Only bare C atoms and chains become graphite, so any other fragments can jam the face, and delay that by over 100 K.", "rev-vdW-DF2": 323.0, "r²SCAN+rVV10": 848.0, "optB88-vdW": 323.0}, {"member": "RuAl(110)", "note": "None up to 923 K in RPBE. Perhaps lower in rev-vdW-DF2, r²SCAN+rVV10 and optB88-vdW. The precursor's carbon has no sink in the model's main runs, so any that stays shuts the face, and limits the growth by assumption. A lack of deposition by the precursor alone, or a window's upper end, is therefore no sign that it's stable. In the other limit, if its carbon can also become graphite with no barrier, which may be too easy, the precursor alone first goes on depositing at 250 °C in rev-vdW-DF2. Only bare C atoms and chains become graphite, so any other fragments can jam the face, and delay that by over 100 K.", "rev-vdW-DF2": 323.0, "r²SCAN+rVV10": 323.0, "optB88-vdW": 323.0}], "agreement": {"margin": 25.0, "all methods": {"on_each_member's_sign": {"agree": 2, "disagree": 0}, "on_each_pair's_order": {"agree": 0, "disagree": 0, "too_close_to_tell": 1}}, "r²SCAN+rVV10 against rev-vdW-DF2": {"on_each_member's_sign": {"agree": 2, "disagree": 0}, "on_each_pair's_order": {"agree": 0, "disagree": 0, "too_close_to_tell": 1}, "mean_difference": 262.0, "mean_absolute_difference_as_percent_of_the_mean_size": 81.3, "mean_absolute_difference_in_changes_between_members_as_percent_of_their_mean_size": null}, "optB88-vdW against rev-vdW-DF2": {"on_each_member's_sign": {"agree": 2, "disagree": 0}, "on_each_pair's_order": {"agree": 0, "disagree": 0, "too_close_to_tell": 1}, "mean_difference": 0.0, "mean_absolute_difference_as_percent_of_the_mean_size": 0.0, "mean_absolute_difference_in_changes_between_members_as_percent_of_their_mean_size": null}}}, {"quantity": "the lowest temperature at which the precursor by itself goes on depositing if its carbon can also become graphite with no barrier, in K", "methods_and_checks": ["Our own mean-field simulations of thermal ALD on one face of the film, every 25 °C from 50 to 650 °C, with rate constants from plane-wave DFT: rev-vdW-DF2's structures and vibrations, and each functional's single points. Doses are 10 Pa of the precursor for 2 s and 100 Pa of each co-reactant for 10 s. optB88-vdW is close kin to rev-vdW-DF2, and RPBE has no dispersion, which can give a molecule a false barrier to landing. The model has only the film's own surface and buries free carbon only where a quantity says so, so it can miss the decomposition that ends a real window. It assumes that by-products never return, so that an uphill cycle can run, that a dose of Si or B limits itself, and that just one layer of a compound film can react in a cycle, and mixes freely. It also assumes that H and a co-reactant's own species don't crowd the precursor's, though in DFT's layers they do. Many windows rest on that, so a note gives rev-vdW-DF2's value with shared crowding where it differs. Each cycle has its own list of steps, whose choice can change a carbon-bearing precursor's growth hundreds of times, and decide whether there is any. A full layer can jam, since a step's products need their whole size in it, which can give a false lack of growth. Growth can be very sensitive to those sizes: making one residue 7% smaller cut one cycle's a hundredfold, and giving fragments that differ only in H their own sizes, in place of one, moved some onsets by over 200 K, in several functionals alike. Growth counts as the film's where it's near its composition, the precursor doesn't go on depositing with its residues, and no one foreign solid stays favoured, with over one atom a nm² of its foreign elements on the face, through all the doses (in unlimited growth, the precursor's) of the last cycle, or of most of the last ones where they swing. One usually is after some dose, so a real film may be impure. Growth doesn't count as self-limited where a longer dose of the precursor, or of a co-reactant with Al or Zn, was found to raise the deposit steeply, to several layers. All four functionals put every checked deposition from a halide, a carbonyl or RuO4 too far uphill, by about half of its enthalpy's mean size, so a lack of growth, or etching, may be false even where they agree. This model missed our pass mark against published processes (70% of each outcome right, and temperatures within 50 K, better than guessing their median and 75% in order). So did an earlier version, whose cases guided its changes. It ran at its own doses, on flat faces, and is fitted to no case, but wasn't built blind to any. Growth counted, self-limited or not, at any temperature that the paper tried, unless one foreign solid stayed favoured. The figures are rev-vdW-DF2's. Its new cases are too few for a pass. Of 6 processes that grew the metal, it grew it in 3, but all of those are just old cases with one more dose. In 6 that grew an oxide or a nitride, it grew no metal, but nothing else either. For 7 precursors, its temperatures of decomposition were a mean 219 K from the published ones (42% of the absolute temperature; +162 K with its sign), or 120 K (23%; +40 K) if their carbon can become graphite, against 85 K for guessing their median. Many of the published ones are only upper bounds, and one is disputed. On the old cases, which are no test of the changes, it grew the metal in 19 of the 24 that did (RPBE in 4, and rev-vdW-DF2 in 2 if every adsorbate crowds every other), and wrongly in 3 of the 11 that didn't. It was off by 78 K (16%; +58 K) in 18 lowest reported temperatures of growth, against 47 K for guessing, and by 267 K (50%; +255 K) in 8 of decomposition, or 126 K (24%; +37 K) with graphite, against 86 K. Temperatures outside 50 to 650 °C count as those ends, and without graphite 9 of the 15 precursors didn't decompose below 650 °C. Most of the processes that grew the metal burn the ligands of Ru, Rh or Ir, and none confirms the model's growth from a chloride, or of a silicide or an aluminide. The model also missed our pass mark on published processes for Co, Cu, Ni, Pt, W and four nitrides, with no silicide or aluminide among them. They were listed beforehand, but the model was then changed after runs on closely related cycles, and a few weren't calculated. In rev-vdW-DF2 it grew the metal in 13 of 15 that did (7 if every adsorbate crowds every other, and 4 in RPBE), though two of those were only a Cu precursor's own decomposition. The count stayed at 13 until more of nitrogen's steps were added, which made it 14, but that came after these results had been seen, so the gain is no test. It grew the metal in just 2 of 12 more that had been set aside as poorer tests. It grew a conducting nitride in 2 of 10 that did, and only from 450 °C. Of 28 that gave an oxide, another nitride or nothing, it wrongly grew the conductor in 11 (4 with that crowding), and nothing in 14. With O₂ or O₃ as the only co-reactant, all 12 processes of Co, Cu, Ni and W really gave oxides, but it gave the metal in 7. It was off by a mean 122 K (23% of the absolute temperature; +89 K with its sign) in 11 lowest reported temperatures of growth, most of all on the nitrides, against 79 K for guessing their median. In 11 temperatures of decomposition, many only bounds and none on Cu or Ni, it was off by 264 K (51%; +264 K), or 135 K (26%; +84 K) with graphite, against 66 K. Those figures count as 650 °C the 2 that didn't grow below that, and the 7 that didn't decompose (1 with graphite)."], "members": [{"member": "RuAl(100)", "note": "No temperature can be given in r²SCAN+rVV10 and RPBE. Any metal from the precursor by itself grows at this compound face's rates, though it would soon cover the face, so such growth may be false. The precursor's carbon has no sink in the model's main runs, so any that stays shuts the face, and limits the growth by assumption. A lack of deposition by the precursor alone, or a window's upper end, is therefore no sign that it's stable. In the other limit, if its carbon can also become graphite with no barrier, which may be too easy, the precursor alone first goes on depositing at 475 °C in rev-vdW-DF2. Only bare C atoms and chains become graphite, so any other fragments can jam the face, and delay that by over 100 K.", "rev-vdW-DF2": 748.0, "optB88-vdW": 723.0}, {"member": "RuAl(110)", "note": "No temperature can be given in RPBE. With shared crowding, 598 K. The precursor's carbon has no sink in the model's main runs, so any that stays shuts the face, and limits the growth by assumption. A lack of deposition by the precursor alone, or a window's upper end, is therefore no sign that it's stable. In the other limit, if its carbon can also become graphite with no barrier, which may be too easy, the precursor alone first goes on depositing at 250 °C in rev-vdW-DF2. Only bare C atoms and chains become graphite, so any other fragments can jam the face, and delay that by over 100 K.", "rev-vdW-DF2": 523.0, "r²SCAN+rVV10": 473.0, "optB88-vdW": 573.0}], "agreement": {"margin": 25.0, "all methods": {"on_each_member's_sign": {"agree": 2, "disagree": 0}, "on_each_pair's_order": {"agree": 1, "disagree": 0}}, "optB88-vdW against rev-vdW-DF2": {"on_each_member's_sign": {"agree": 2, "disagree": 0}, "on_each_pair's_order": {"agree": 1, "disagree": 0}, "mean_difference": 12.5, "mean_absolute_difference_as_percent_of_the_mean_size": 5.9, "mean_absolute_difference_in_changes_between_members_as_percent_of_their_mean_size": 33.3}}}, {"quantity": "the width of the film's window of self-limited growth up to 400 °C, in K (25 for each temperature in it)", "methods_and_checks": ["Our own mean-field simulations of thermal ALD on one face of the film, every 25 °C from 50 to 650 °C, with rate constants from plane-wave DFT: rev-vdW-DF2's structures and vibrations, and each functional's single points. Doses are 10 Pa of the precursor for 2 s and 100 Pa of each co-reactant for 10 s. optB88-vdW is close kin to rev-vdW-DF2, and RPBE has no dispersion, which can give a molecule a false barrier to landing. The model has only the film's own surface and buries free carbon only where a quantity says so, so it can miss the decomposition that ends a real window. It assumes that by-products never return, so that an uphill cycle can run, that a dose of Si or B limits itself, and that just one layer of a compound film can react in a cycle, and mixes freely. It also assumes that H and a co-reactant's own species don't crowd the precursor's, though in DFT's layers they do. Many windows rest on that, so a note gives rev-vdW-DF2's value with shared crowding where it differs. Each cycle has its own list of steps, whose choice can change a carbon-bearing precursor's growth hundreds of times, and decide whether there is any. A full layer can jam, since a step's products need their whole size in it, which can give a false lack of growth. Growth can be very sensitive to those sizes: making one residue 7% smaller cut one cycle's a hundredfold, and giving fragments that differ only in H their own sizes, in place of one, moved some onsets by over 200 K, in several functionals alike. Growth counts as the film's where it's near its composition, the precursor doesn't go on depositing with its residues, and no one foreign solid stays favoured, with over one atom a nm² of its foreign elements on the face, through all the doses (in unlimited growth, the precursor's) of the last cycle, or of most of the last ones where they swing. One usually is after some dose, so a real film may be impure. Growth doesn't count as self-limited where a longer dose of the precursor, or of a co-reactant with Al or Zn, was found to raise the deposit steeply, to several layers. All four functionals put every checked deposition from a halide, a carbonyl or RuO4 too far uphill, by about half of its enthalpy's mean size, so a lack of growth, or etching, may be false even where they agree. This model missed our pass mark against published processes (70% of each outcome right, and temperatures within 50 K, better than guessing their median and 75% in order). So did an earlier version, whose cases guided its changes. It ran at its own doses, on flat faces, and is fitted to no case, but wasn't built blind to any. Growth counted, self-limited or not, at any temperature that the paper tried, unless one foreign solid stayed favoured. The figures are rev-vdW-DF2's. Its new cases are too few for a pass. Of 6 processes that grew the metal, it grew it in 3, but all of those are just old cases with one more dose. In 6 that grew an oxide or a nitride, it grew no metal, but nothing else either. For 7 precursors, its temperatures of decomposition were a mean 219 K from the published ones (42% of the absolute temperature; +162 K with its sign), or 120 K (23%; +40 K) if their carbon can become graphite, against 85 K for guessing their median. Many of the published ones are only upper bounds, and one is disputed. On the old cases, which are no test of the changes, it grew the metal in 19 of the 24 that did (RPBE in 4, and rev-vdW-DF2 in 2 if every adsorbate crowds every other), and wrongly in 3 of the 11 that didn't. It was off by 78 K (16%; +58 K) in 18 lowest reported temperatures of growth, against 47 K for guessing, and by 267 K (50%; +255 K) in 8 of decomposition, or 126 K (24%; +37 K) with graphite, against 86 K. Temperatures outside 50 to 650 °C count as those ends, and without graphite 9 of the 15 precursors didn't decompose below 650 °C. Most of the processes that grew the metal burn the ligands of Ru, Rh or Ir, and none confirms the model's growth from a chloride, or of a silicide or an aluminide. The model also missed our pass mark on published processes for Co, Cu, Ni, Pt, W and four nitrides, with no silicide or aluminide among them. They were listed beforehand, but the model was then changed after runs on closely related cycles, and a few weren't calculated. In rev-vdW-DF2 it grew the metal in 13 of 15 that did (7 if every adsorbate crowds every other, and 4 in RPBE), though two of those were only a Cu precursor's own decomposition. The count stayed at 13 until more of nitrogen's steps were added, which made it 14, but that came after these results had been seen, so the gain is no test. It grew the metal in just 2 of 12 more that had been set aside as poorer tests. It grew a conducting nitride in 2 of 10 that did, and only from 450 °C. Of 28 that gave an oxide, another nitride or nothing, it wrongly grew the conductor in 11 (4 with that crowding), and nothing in 14. With O₂ or O₃ as the only co-reactant, all 12 processes of Co, Cu, Ni and W really gave oxides, but it gave the metal in 7. It was off by a mean 122 K (23% of the absolute temperature; +89 K with its sign) in 11 lowest reported temperatures of growth, most of all on the nitrides, against 79 K for guessing their median. In 11 temperatures of decomposition, many only bounds and none on Cu or Ni, it was off by 264 K (51%; +264 K), or 135 K (26%; +84 K) with graphite, against 66 K. Those figures count as 650 °C the 2 that didn't grow below that, and the 7 that didn't decompose (1 with graphite)."], "members": [{"member": "RuAl(100)", "note": "Any metal from the precursor by itself grows at this compound face's rates, though it would soon cover the face, so such growth may be false. The precursor's carbon has no sink in the model's main runs, so any that stays shuts the face, and limits the growth by assumption. A lack of deposition by the precursor alone, or a window's upper end, is therefore no sign that it's stable. In the other limit, if its carbon can also become graphite with no barrier, which may be too easy, the precursor alone first goes on depositing at 475 °C in rev-vdW-DF2. Only bare C atoms and chains become graphite, so any other fragments can jam the face, and delay that by over 100 K. No calculated solid limits how fast AlH3 can leave, so that volatility is assumed.", "rev-vdW-DF2": 0.0, "r²SCAN+rVV10": 0.0, "optB88-vdW": 0.0, "RPBE": 0.0}, {"member": "RuAl(110)", "note": "The precursor's carbon has no sink in the model's main runs, so any that stays shuts the face, and limits the growth by assumption. A lack of deposition by the precursor alone, or a window's upper end, is therefore no sign that it's stable. In the other limit, if its carbon can also become graphite with no barrier, which may be too easy, the precursor alone first goes on depositing at 250 °C in rev-vdW-DF2. Only bare C atoms and chains become graphite, so any other fragments can jam the face, and delay that by over 100 K. At 300 °C in r²SCAN+rVV10 the cycles don't settle, but swing, and their mean is given. Such swings need the model's uniform layer, and may not be real. In rev-vdW-DF2 at 375 °C a dose converts or removes nearly all of the main solid in the one layer within reach, so with a deeper reach it might go on.", "rev-vdW-DF2": 0.0, "r²SCAN+rVV10": 0.0, "optB88-vdW": 0.0, "RPBE": 0.0}], "agreement": {"margin": 25.0, "all methods but RPBE": {"on_each_member's_sign": {"agree": 0, "disagree": 0, "too_close_to_tell": 2}, "on_each_pair's_order": {"agree": 0, "disagree": 0, "too_close_to_tell": 1}}, "all methods": {"on_each_member's_sign": {"agree": 0, "disagree": 0, "too_close_to_tell": 2}, "on_each_pair's_order": {"agree": 0, "disagree": 0, "too_close_to_tell": 1}}, "r²SCAN+rVV10 against rev-vdW-DF2": {"on_each_member's_sign": {"agree": 0, "disagree": 0, "too_close_to_tell": 2}, "on_each_pair's_order": {"agree": 0, "disagree": 0, "too_close_to_tell": 1}, "mean_difference": 0.0, "mean_absolute_difference_as_percent_of_the_mean_size": null, "mean_absolute_difference_in_changes_between_members_as_percent_of_their_mean_size": null}, "optB88-vdW against rev-vdW-DF2": {"on_each_member's_sign": {"agree": 0, "disagree": 0, "too_close_to_tell": 2}, "on_each_pair's_order": {"agree": 0, "disagree": 0, "too_close_to_tell": 1}, "mean_difference": 0.0, "mean_absolute_difference_as_percent_of_the_mean_size": null, "mean_absolute_difference_in_changes_between_members_as_percent_of_their_mean_size": null}, "RPBE against rev-vdW-DF2": {"on_each_member's_sign": {"agree": 0, "disagree": 0, "too_close_to_tell": 2}, "on_each_pair's_order": {"agree": 0, "disagree": 0, "too_close_to_tell": 1}, "mean_difference": 0.0, "mean_absolute_difference_as_percent_of_the_mean_size": null, "mean_absolute_difference_in_changes_between_members_as_percent_of_their_mean_size": null}}}]}